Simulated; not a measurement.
{"material": "Ia-3 Dy₂O₃(110) on R-3c LaAlO₃(11-20)", "family": "junctions of semiconductors and insulators", "design": {"substrate": "LaAlO3", "film": "Dy2O3", "fit": 1}, "method": "One abrupt interface between two stoichiometric slabs in vacuum, at 0 K, with the film strained to the substrate. Indices are on the axes of each space group's standard setting. Each crystal was relaxed beforehand in r²SCAN+rVV10 in VASP. The learned potential PET-MAD ranked its faces and endings, and with D3 chose the arrangement, and but for magnetic metals and some other magnets set the film's thinning and inner displacements and each slab's far face, which DFT holds as they are. r²SCAN+rVV10 in our DFT code (PAW, 480 eV, dipole correction) relaxed up to 6 Å on each side of the interface, and the same atoms of each slab alone, for up to three pairs of endings. The values are those of the pair with the highest work of separation less the cost of its two cuts, which is the potential's less what the bare slabs gain in DFT. Band edges are those of the unstrained bulk crystals in HSE06, plus any spin–orbit shift from r²SCAN in VASP, lined up by the atoms' potentials in each slab's middle, and followed to the interface along any field there.", "check_against_measurements": {"summary": "The valence offsets were compared with published measurements on 103 pairs, whatever face was measured, and the conduction offsets on 40, many of them derived from measured gaps. They were 0.91 and 0.93 eV off (root mean square). Half of the valence offsets were within 0.38 eV, but 19 missed by over 1 eV, and the worst by 3.9 eV. Sorted afterwards, those with a face that is said to be made neutral by a partly filled plane, or with a warning of a field, did no better than predicting no change, and those with a gap of over 6 eV were about 1.2 eV off. The work and the dipole are unchecked. About a fifth of the library was added after this comparison: most of its magnets, ordered alloys and semimetals, every crystal of over 24 atoms, and those with Pr, Nd or a noble gas.", "properties": {"valence offset": {"bar": "missed, with a mean error in a change of 0.92 eV, against a bar of 0.35 and 1.76 for predicting no change", "least_change_taken_as_resolved": "0.95 eV"}, "conduction offset": {"bar": "missed, with a mean error in a change of 0.70 eV, against a bar of 0.35 and 1.42 for predicting no change", "least_change_taken_as_resolved": "0.95 eV"}}}, "known_limit": "Where our DFT code holds a lanthanide's 4f shell in the core, it uses pslibrary's PAW files with an added f projector. That projector was set by agreement with VASP, so a repeat in VASP isn't wholly independent.", "warnings": ["The 4f electrons of Dy are held in the core, as for a trivalent atom, by pslibrary's PAW files with an added f projector that was set by agreement with VASP.", "Only those faces of Dy₂O₃ that have small cells were tried, so it may have one of lower energy.", "Nothing tests how far the two crystals would react in time, or whether this interface could be grown. Other faces, endings or oxygen contents can give very different values."], "caution": "Some of these results are doubtful; see the notes after them.", "substrate": {"formula": "LaAlO3", "space_group": "R-3c", "lattice_lengths_A": [5.35, 5.35, 13.066], "face": "(11-20)", "cells_in_the_ending": 1, "outer_planes_before_relaxing": "O₂, La₂Al₂O at 1.2 Å, O at 1.4 Å, O₄ at 2.6 Å (the cut goes through a plane of O₄, and leaves it partly filled, with O₂)", "on_the_relaxed_bare_face": "each element's outermost atom lies at a depth of 0.0 Å for O, 0.9 Å for La and 1.1 Å for Al", "hse06_gap_eV": 5.24, "r2scan_rvv10_gap_without_spin_orbit_coupling_eV": 4.34, "spin_orbit_coupling_included": true, "bare_ionisation_energy_eV": 7.54, "bare_electron_affinity_eV": 2.3}, "film": {"formula": "Dy2O3", "space_group": "Ia-3", "lattice_lengths_A": [10.57, 10.57, 10.57], "face": "(110)", "cells_in_the_ending": 1, "outer_planes_before_relaxing": "Dy₃O₃, DyO₃ at 0.4 Å, DyO₃ at 1.9 Å, Dy₃O₂ at 2.2 Å", "on_the_relaxed_bare_face": "each element's outermost atom lies at a depth of 0.0 Å for O and 0.1 Å for Dy", "note": "The lattice lengths are the unstrained crystal's, and the bare levels the strained film's.", "hse06_gap_eV": 5.49, "r2scan_rvv10_gap_without_spin_orbit_coupling_eV": 4.43, "spin_orbit_coupling_included": true, "bare_ionisation_energy_eV": 5.88, "bare_electron_affinity_eV": 0.39}, "fit": "1 cell of Dy₂O₃(110) on 2 of LaAlO₃(11-20), with [1-11] along [1-102], in 80.7 Å² and 240 atoms; the film is strained by +1.2% and +0.9% in the plane and −0.8% along its normal", "values": {"valence_offset_eV": -0.11, "conduction_offset_eV": 0.13, "work_of_separation_J_per_m2": 1.59, "shortest_distance_across_A": 2.18, "interface_dipole_eV": -1.77, "alignment": "between types I and II, as the two valence edges are nearly level"}, "standard_errors": {}, "definitions": {"valence_offset_eV": "The film's valence edge less the substrate's.", "conduction_offset_eV": "The film's conduction edge less the substrate's.", "work_of_separation_J_per_m2": "The energy to part the interface into two relaxed slabs, with the film still strained.", "shortest_distance_across_A": "The shortest distance between an atom of the substrate and one of the film.", "interface_dipole_eV": "How far joining raises the film's levels against the substrate's, from where a common vacuum level puts them."}, "search": ["the learned potential PET-MAD, with D3's dispersion, relaxed 64 placings of 6 pairs of endings, and has a work of separation of 1.70 J/m² for this one", "LaAlO₃ ends, before relaxing and in one cell of its face, in O₂, La₂Al₂O at 1.2 Å, O at 1.4 Å, O₄ at 2.6 Å (the cut goes through a plane of O₄, and leaves it partly filled, with O₂)", "Dy₂O₃ ends, before relaxing and in one cell of its face, in Dy₃O₃, DyO₃ at 0.4 Å, DyO₃ at 1.9 Å, Dy₃O₂ at 2.2 Å", "the potential has no spin, and was given Y in place of Dy"], "other_endings": ["in the same DFT with LaAlO₃ ending in O₂, La₂Al₂O at 1.4 Å, O at 1.6 Å, O₄ at 2.8 Å (the cut goes through a plane of O₄, and leaves it partly filled, with O₂) and Dy₂O₃ ending in DyO₃, Dy₃O₂ at 0.4 Å, O at 0.6 Å, Dy₃O₃ at 2.1 Å, which ranks 0.05 J/m² behind: valence offset +0.31 eV, conduction offset +0.56 eV, dipole −1.05 eV and work of separation 1.69 J/m², with a bare ionisation energy of 7.44 eV for LaAlO₃, a bare ionisation energy of 6.08 eV for Dy₂O₃ and Dy–O nearest across (its joined cell's furthest atom, of La, moved 0.59 Å)", "in the same DFT with LaAlO₃ ending in O₂, La₂Al₂O at 1.4 Å, O at 1.6 Å, O₄ at 2.8 Å (the cut goes through a plane of O₄, and leaves it partly filled, with O₂), which ranks 0.12 J/m² behind: valence offset −0.04 eV, conduction offset +0.21 eV, dipole −1.80 eV and work of separation 1.58 J/m², with a bare ionisation energy of 7.64 eV for LaAlO₃ and Dy–O nearest across (its joined cell's furthest atom, of La, moved 0.82 Å)"], "bonding": "shortest distance across 2.18 Å (Dy–O, the film's atom first); contacts within 1.17 times their covalent radii and 0.7 Å of both atoms' shortest: Dy–O 5.0 per nm² at 2.18–2.29 Å, O–La 7.4 per nm² at 2.56–2.97 Å", "structure": {"cell_A": [[5.319, 7.558, 0.0], [-5.36, 7.558, 0.0], [0.0, 0.0, 50.4]], "symbols": "O O O La La Al Al O O O O O O La La Al Al O O O O O O La La Al Al O O O O O O La La Al Al O O O O O O La La Al Al O O O O O O La La Al Al O O O O O O La La Al Al O O O O O O La La Al Al O O O O O O La La Al Al O O O O O O La La Al Al O O O O O O La La Al Al O O O O O O La La Al Al O O O O O O La La Al Al O O O O O O La La Al Al O O O O Dy O O Dy Dy O O Dy O Dy O O O Dy Dy O O O Dy O Dy O O Dy Dy O O Dy O Dy O O O Dy Dy O O O Dy O Dy O O Dy Dy O O Dy O Dy O O O Dy Dy O O O Dy O Dy O O Dy Dy O O Dy O Dy O O O Dy Dy O O O Dy O Dy O O Dy Dy O O Dy O Dy O O O Dy Dy O O O Dy", "substrate_atoms": 140, "positions_from_the_learned_potential_A": [[1.66, 3.76, 6.78], [-1.7, 7.58, 6.78], [-0.03, 13.23, 7.69], [2.65, 5.67, 7.7], [-2.7, 9.45, 7.75], [5.11, 7.54, 7.87], [0.18, 11.36, 7.87], [-0.03, 9.45, 7.81], [-1.47, 11.38, 8.88], [1.41, 7.51, 8.89], [4.13, 7.5, 9.38], [1.18, 3.83, 9.38], [-2.69, 9.45, 10.37], [-0.03, 9.45, 10.47], [-0.03, 13.23, 10.49], [-2.7, 11.33, 10.47], [2.65, 7.57, 10.47], [2.65, 5.67, 10.56], [-4.14, 7.64, 11.69], [-1.25, 11.26, 11.68], [1.46, 3.69, 11.95], [-1.49, 7.64, 11.95], [-0.04, 13.23, 13.0], [2.65, 5.67, 13.15], [-2.7, 9.45, 13.15], [5.32, 7.56, 13.15], [-0.03, 11.34, 13.15], [-0.03, 9.45, 13.3], [-1.44, 11.44, 14.41], [1.39, 7.45, 14.41], [4.06, 7.45, 14.56], [1.25, 3.89, 14.56], [-2.7, 9.45, 15.67], [-0.03, 9.45, 15.82], [-0.04, 13.23, 15.82], [2.66, 3.78, 15.82], [2.65, 7.56, 15.82], [2.65, 5.67, 15.97], [-4.1, 7.66, 17.08], [-1.29, 11.23, 17.08], [1.4, 3.67, 17.23], [-1.43, 7.66, 17.23], [-0.04, 13.23, 18.35], [2.65, 5.67, 18.5], [-2.7, 9.45, 18.5], [5.32, 7.56, 18.5], [-0.03, 11.34, 18.5], [-0.03, 9.45, 18.65], [-1.52, 11.42, 19.64], [1.44, 7.49, 19.69], [4.11, 7.49, 19.99], [1.18, 3.84, 19.99], [-2.7, 9.45, 21.03], [-0.03, 9.46, 21.1], [-0.04, 13.22, 21.09], [2.66, 3.79, 21.23], [2.62, 7.52, 21.23], [2.61, 5.66, 21.2], [-4.24, 7.6, 22.21], [-1.12, 11.31, 22.12], [1.59, 3.7, 22.94], [-1.63, 7.63, 22.95], [0.05, 13.17, 23.69], [2.45, 5.72, 24.54], [-2.77, 9.44, 24.52], [-5.28, 7.49, 23.62], [-0.18, 11.35, 23.58], [-0.06, 1.83, 23.87], [-1.52, 11.42, 24.84], [1.19, 7.69, 25.08], [1.64, 11.32, 6.78], [3.64, 7.58, 6.78], [-0.01, 5.67, 7.69], [-2.69, 5.67, 7.7], [2.64, 9.45, 7.75], [-0.23, 7.54, 7.87], [0.2, 3.8, 7.87], [-0.01, 1.89, 7.81], [-1.45, 3.82, 8.88], [-3.92, 7.51, 8.89], [-1.21, 7.5, 9.38], [1.16, 11.39, 9.38], [2.65, 9.45, 10.37], [-0.0, 1.89, 10.47], [-0.01, 5.67, 10.49], [2.64, 11.33, 10.47], [-2.69, 7.57, 10.47], [-2.69, 5.67, 10.56], [1.2, 7.64, 11.69], [-1.23, 3.7, 11.68], [1.43, 11.25, 11.95], [3.85, 7.64, 11.95], [-0.02, 5.67, 13.0], [-2.68, 5.67, 13.15], [2.64, 9.45, 13.15], [-0.02, 7.56, 13.15], [-0.01, 3.78, 13.15], [-0.01, 1.89, 13.3], [-1.42, 3.89, 14.41], [-3.95, 7.45, 14.41], [-1.28, 7.45, 14.56], [1.23, 11.44, 14.56], [2.64, 9.45, 15.67], [-0.01, 1.89, 15.82], [-0.02, 5.67, 15.82], [2.64, 11.34, 15.82], [-2.69, 7.56, 15.82], [-2.68, 5.67, 15.97], [1.24, 7.66, 17.08], [-1.27, 3.67, 17.08], [1.38, 11.23, 17.23], [3.91, 7.66, 17.23], [-0.02, 5.67, 18.35], [-2.68, 5.67, 18.5], [2.64, 9.45, 18.5], [-0.02, 7.56, 18.5], [-0.01, 3.78, 18.5], [-0.01, 1.89, 18.65], [-1.5, 3.86, 19.66], [-3.89, 7.47, 19.68], [-1.23, 7.48, 19.99], [1.19, 11.4, 19.97], [2.68, 9.43, 21.11], [0.02, 1.88, 21.09], [0.01, 5.69, 21.13], [-2.65, 3.79, 21.2], [-2.71, 7.56, 21.22], [-2.66, 5.68, 21.29], [1.1, 7.64, 22.27], [-1.09, 3.74, 22.16], [1.57, 11.28, 22.83], [3.69, 7.52, 22.95], [0.01, 5.68, 23.74], [-2.66, 5.69, 24.08], [2.63, 9.44, 24.08], [0.04, 7.66, 23.67], [-0.1, 3.73, 23.6], [-0.03, 9.53, 23.8], [-1.47, 3.77, 24.79], [-4.1, 7.45, 25.02], [-1.47, 7.52, 43.62], [2.53, 9.88, 43.43], [-1.34, 3.95, 43.56], [-2.09, 11.27, 43.39], [-2.73, 5.77, 43.25], [2.58, 5.75, 43.23], [1.71, 7.8, 43.34], [-4.21, 7.43, 43.04], [-2.75, 9.19, 43.08], [1.19, 11.45, 43.01], [-0.06, 7.43, 41.92], [4.04, 5.98, 41.7], [3.6, 9.46, 41.63], [1.18, 5.46, 41.64], [-0.42, 3.85, 41.54], [-0.51, 11.4, 41.62], [1.17, 2.27, 41.4], [-1.68, 5.83, 41.35], [-1.3, 9.27, 41.39], [-0.07, 0.32, 41.3], [1.12, 11.32, 39.99], [2.55, 6.01, 39.86], [1.05, 7.8, 39.92], [-3.84, 7.47, 39.73], [-2.8, 9.52, 39.65], [2.53, 9.53, 39.64], [-1.77, 11.57, 39.59], [-1.31, 3.69, 39.43], [-2.8, 5.49, 39.43], [3.92, 7.71, 39.34], [-0.14, 11.16, 38.04], [1.03, 2.2, 37.97], [1.47, 5.66, 37.96], [-1.43, 9.2, 37.87], [0.2, 7.64, 37.81], [-5.12, 7.63, 37.81], [-1.42, 6.07, 37.74], [1.46, 9.6, 37.65], [1.0, 13.06, 37.64], [-0.13, 4.1, 37.57], [3.92, 7.55, 36.27], [-2.82, 9.78, 36.19], [-1.33, 11.59, 36.19], [-1.75, 3.7, 36.05], [2.54, 5.75, 35.95], [-2.8, 5.75, 35.95], [-3.86, 7.79, 35.86], [1.05, 7.46, 35.72], [2.54, 9.27, 35.72], [1.16, 3.94, 35.64], [-0.16, 14.94, 34.33], [-1.29, 5.98, 34.27], [-1.74, 9.44, 34.26], [1.13, 12.98, 34.17], [-0.48, 11.41, 34.1], [-0.48, 3.86, 34.1], [1.14, 9.85, 34.03], [3.61, 5.83, 33.94], [4.04, 9.29, 33.93], [-0.14, 7.88, 33.87], [1.16, 3.77, 32.56], [-2.79, 5.99, 32.48], [-4.29, 7.8, 32.48], [1.49, 7.48, 32.34], [2.53, 9.52, 32.25], [-2.81, 9.52, 32.25], [-1.75, 4.01, 32.15], [-1.33, 11.25, 32.02], [2.53, 5.49, 32.01], [-1.42, 7.72, 31.93], [-0.13, 3.61, 30.62], [1.01, 9.77, 30.54], [-3.88, 5.65, 30.54], [3.9, 9.19, 30.44], [-5.16, 7.64, 30.43], [0.21, 7.62, 30.4], [3.92, 6.06, 30.3], [-3.88, 9.61, 30.24], [1.03, 5.49, 30.21], [-0.14, 11.67, 30.19], [-1.41, 7.51, 28.87], [2.5, 9.75, 28.72], [-1.37, 4.02, 28.79], [-1.78, 11.28, 28.63], [-2.8, 5.76, 28.49], [2.51, 5.77, 28.46], [1.47, 7.77, 28.46], [-4.29, 7.48, 28.37], [-2.79, 9.26, 28.3], [1.13, 11.5, 28.13], [-0.12, 7.35, 26.92], [4.0, 6.02, 26.73], [3.56, 9.38, 26.79], [1.13, 5.35, 26.74], [-0.51, 3.85, 26.76], [-0.61, 11.4, 26.82], [1.18, 2.31, 26.66], [-1.78, 5.89, 26.49], [-1.29, 9.25, 26.56], [-0.12, 0.39, 26.66]], "relaxed_positions_A": [[1.66, 3.76, 6.78], [-1.7, 7.58, 6.78], [-0.03, 13.23, 7.69], [2.65, 5.67, 7.7], [-2.7, 9.45, 7.75], [5.11, 7.54, 7.87], [0.18, 11.36, 7.87], [-0.03, 9.45, 7.81], [-1.47, 11.38, 8.88], [1.41, 7.51, 8.89], [4.13, 7.5, 9.38], [1.18, 3.83, 9.38], [-2.69, 9.45, 10.37], [-0.03, 9.45, 10.47], [-0.03, 13.23, 10.49], [-2.7, 11.33, 10.47], [2.65, 7.57, 10.47], [2.65, 5.67, 10.56], [-4.14, 7.64, 11.69], [-1.25, 11.26, 11.68], [1.46, 3.69, 11.95], [-1.49, 7.64, 11.95], [-0.04, 13.23, 13.0], [2.65, 5.67, 13.15], [-2.7, 9.45, 13.15], [5.32, 7.56, 13.15], [-0.03, 11.34, 13.15], [-0.03, 9.45, 13.3], [-1.44, 11.44, 14.41], [1.39, 7.45, 14.41], [4.06, 7.45, 14.56], [1.25, 3.89, 14.56], [-2.7, 9.45, 15.67], [-0.03, 9.45, 15.82], [-0.04, 13.23, 15.82], [2.66, 3.78, 15.82], [2.65, 7.56, 15.82], [2.65, 5.67, 15.97], [-4.1, 7.66, 17.08], [-1.29, 11.23, 17.08], [1.4, 3.67, 17.23], [-1.43, 7.66, 17.23], [-0.04, 13.23, 18.35], [2.65, 5.67, 18.5], [-2.7, 9.45, 18.5], [5.32, 7.56, 18.5], [-0.03, 11.34, 18.5], [-0.03, 9.45, 18.65], [-1.52, 11.43, 19.66], [1.44, 7.49, 19.7], [4.11, 7.48, 20.0], [1.18, 3.84, 20.01], [-2.7, 9.45, 21.05], [-0.03, 9.46, 21.11], [-0.04, 13.22, 21.12], [2.67, 3.79, 21.23], [2.62, 7.52, 21.23], [2.61, 5.66, 21.25], [-4.23, 7.59, 22.24], [-1.13, 11.31, 22.14], [1.57, 3.7, 22.96], [-1.62, 7.64, 22.97], [0.05, 13.17, 23.73], [2.47, 5.72, 24.48], [-2.76, 9.44, 24.5], [-5.26, 7.5, 23.65], [-0.19, 11.35, 23.6], [-0.07, 1.82, 23.9], [-1.52, 11.43, 24.85], [1.21, 7.69, 25.09], [1.64, 11.32, 6.78], [3.64, 7.58, 6.78], [-0.01, 5.67, 7.69], [-2.69, 5.67, 7.7], [2.64, 9.45, 7.75], [-0.23, 7.54, 7.87], [0.2, 3.8, 7.87], [-0.01, 1.89, 7.81], [-1.45, 3.82, 8.88], [-3.92, 7.51, 8.89], [-1.21, 7.5, 9.38], [1.16, 11.39, 9.38], [2.65, 9.45, 10.37], [-0.0, 1.89, 10.47], [-0.01, 5.67, 10.49], [2.64, 11.33, 10.47], [-2.69, 7.57, 10.47], [-2.69, 5.67, 10.56], [1.2, 7.64, 11.69], [-1.23, 3.7, 11.68], [1.43, 11.25, 11.95], [3.85, 7.64, 11.95], [-0.02, 5.67, 13.0], [-2.68, 5.67, 13.15], [2.64, 9.45, 13.15], [-0.02, 7.56, 13.15], [-0.01, 3.78, 13.15], [-0.01, 1.89, 13.3], [-1.42, 3.89, 14.41], [-3.95, 7.45, 14.41], [-1.28, 7.45, 14.56], [1.23, 11.44, 14.56], [2.64, 9.45, 15.67], [-0.01, 1.89, 15.82], [-0.02, 5.67, 15.82], [2.64, 11.34, 15.82], [-2.69, 7.56, 15.82], [-2.68, 5.67, 15.97], [1.24, 7.66, 17.08], [-1.27, 3.67, 17.08], [1.38, 11.23, 17.23], [3.91, 7.66, 17.23], [-0.02, 5.67, 18.35], [-2.68, 5.67, 18.5], [2.64, 9.45, 18.5], [-0.02, 7.56, 18.5], [-0.01, 3.78, 18.5], [-0.01, 1.89, 18.65], [-1.5, 3.86, 19.67], [-3.89, 7.47, 19.69], [-1.23, 7.49, 20.01], [1.19, 11.4, 19.98], [2.68, 9.43, 21.14], [0.02, 1.88, 21.1], [0.01, 5.68, 21.15], [-2.65, 3.8, 21.2], [-2.72, 7.56, 21.22], [-2.66, 5.68, 21.31], [1.11, 7.64, 22.29], [-1.1, 3.73, 22.19], [1.56, 11.29, 22.82], [3.71, 7.51, 22.96], [0.0, 5.68, 23.77], [-2.65, 5.69, 24.08], [2.63, 9.44, 24.03], [0.06, 7.66, 23.7], [-0.12, 3.73, 23.63], [-0.02, 9.54, 23.83], [-1.49, 3.76, 24.81], [-4.08, 7.45, 25.03], [-1.47, 7.53, 43.62], [2.53, 9.9, 43.42], [-1.34, 3.96, 43.55], [-2.09, 11.28, 43.38], [-2.73, 5.79, 43.24], [2.58, 5.76, 43.22], [1.71, 7.81, 43.34], [-4.21, 7.44, 43.04], [-2.75, 9.2, 43.07], [1.19, 11.46, 43.01], [-0.06, 7.45, 41.91], [4.04, 6.0, 41.69], [3.6, 9.47, 41.63], [1.18, 5.47, 41.64], [-0.42, 3.86, 41.53], [-0.51, 11.41, 41.62], [1.17, 2.28, 41.4], [-1.68, 5.84, 41.34], [-1.3, 9.29, 41.39], [-0.06, 0.33, 41.29], [1.12, 11.33, 39.99], [2.55, 6.02, 39.86], [1.05, 7.82, 39.91], [-3.84, 7.49, 39.73], [-2.8, 9.53, 39.65], [2.53, 9.54, 39.64], [-1.77, 11.58, 39.58], [-1.31, 3.7, 39.42], [-2.8, 5.5, 39.43], [3.92, 7.72, 39.33], [-0.14, 11.18, 38.03], [1.03, 2.22, 37.97], [1.47, 5.67, 37.96], [-1.43, 9.21, 37.87], [0.2, 7.65, 37.8], [-5.12, 7.65, 37.8], [-1.42, 6.08, 37.73], [1.46, 9.62, 37.64], [1.0, 13.08, 37.63], [-0.13, 4.12, 37.57], [3.92, 7.56, 36.27], [-2.82, 9.79, 36.18], [-1.33, 11.6, 36.18], [-1.75, 3.71, 36.04], [2.54, 5.76, 35.95], [-2.8, 5.76, 35.95], [-3.86, 7.8, 35.85], [1.05, 7.48, 35.72], [2.54, 9.28, 35.71], [1.16, 3.96, 35.63], [-0.16, 14.96, 34.33], [-1.29, 6.0, 34.26], [-1.74, 9.45, 34.25], [1.13, 13.0, 34.16], [-0.48, 11.42, 34.1], [-0.48, 3.87, 34.09], [1.15, 9.86, 34.03], [3.61, 5.84, 33.94], [4.04, 9.3, 33.93], [-0.14, 7.9, 33.86], [1.16, 3.78, 32.56], [-2.79, 6.01, 32.47], [-4.29, 7.81, 32.47], [1.49, 7.49, 32.33], [2.53, 9.54, 32.24], [-2.81, 9.54, 32.24], [-1.75, 4.03, 32.15], [-1.33, 11.26, 32.01], [2.53, 5.51, 32.01], [-1.42, 7.74, 31.92], [-0.12, 3.62, 30.62], [1.0, 9.78, 30.55], [-3.88, 5.66, 30.55], [3.9, 9.21, 30.45], [-5.16, 7.65, 30.43], [0.22, 7.63, 30.39], [3.92, 6.07, 30.31], [-3.88, 9.62, 30.24], [1.03, 5.51, 30.22], [-0.14, 11.69, 30.19], [-1.41, 7.52, 28.87], [2.5, 9.77, 28.74], [-1.37, 4.04, 28.81], [-1.78, 11.29, 28.64], [-2.8, 5.77, 28.5], [2.51, 5.79, 28.46], [1.47, 7.79, 28.47], [-4.29, 7.49, 28.38], [-2.79, 9.27, 28.3], [1.14, 11.51, 28.13], [-0.11, 7.34, 26.93], [4.02, 6.02, 26.75], [3.59, 9.4, 26.84], [1.13, 5.36, 26.77], [-0.51, 3.86, 26.78], [-0.62, 11.41, 26.84], [1.19, 2.31, 26.67], [-1.77, 5.9, 26.5], [-1.28, 9.25, 26.58], [-0.11, 0.4, 26.67]], "largest_force_eV_per_A": 0.06}, "notes_on_the_results": {"warnings": ["LaAlO₃'s bare levels, and so the dipole, are those of its partly filled plane, and may be far from a real surface's. So may the line-up, where the crystals hardly bond."]}, "run_times": ["structure search with the learned potential PET-MAD and D3 (240 atoms): 2,164 s on 16 vCPUs (AMD EPYC).", "r²SCAN+rVV10 potentials and edges of a bulk crystal in our DFT code, 2 runs (10 to 40 atoms): 9 s each on 16 vCPUs (AMD EPYC, Intel Xeon).", "HSE06 band edges of a bulk crystal in our DFT code (10 atoms): 6 s on 16 vCPUs (AMD EPYC).", "HSE06 band edges of a bulk crystal in our DFT code (40 atoms): 116 s on 60 vCPUs (AMD EPYC).", "r²SCAN+rVV10 relaxation of a slab in our DFT code, 8 runs (100 to 240 atoms): 74 to 1,093 s each on 16 vCPUs (Intel Xeon).", "r²SCAN+rVV10 single point of a slab in our DFT code, 3 runs (240 atoms): 249 to 351 s each on 60 vCPUs (Intel Xeon).", "r²SCAN+rVV10 single point of a slab in our DFT code, 5 runs (100 to 140 atoms): 139 to 240 s each on 16 vCPUs (AMD EPYC, Intel Xeon)."]}